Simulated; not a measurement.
{"film": "amorphous Ga–Zn oxide (Ga:Zn = 5:1)", "defect": "two H in an oxygen vacancy", "series": "Pairs of H in oxygen vacancies in amorphous Ga–Zn oxide (Ga:Zn = 5:1), from site to site", "method": "Plane-wave PAW DFT in our DFT code, at the one k-point (¼, ¼, ¼) and at the film's own fixed lattice. r²SCAN found the structures, with the middle of a smooth cutoff at 330 eV in the searches and then at 540 eV. HSE06, DD-PBE0 and HISS are single points at those structures, at 510 eV. DD-PBE0 has 1/ε∞ = 0.309 of exact exchange, by the film's calculated ε∞, and HISS is a double range-separated hybrid. An even number of electrons was relaxed without spin, and then tested for a lower magnetic state in r²SCAN, but in the hybrids only at saddles with a narrow gap. \"HSE06, relaxed\" is no single point, but has each structure converged again in HSE06. At each charge DFT relaxed starting structures about the site, and for a full shell that stayed there a learned potential proposed more. The lowest form at the site was taken, which needn't be the lowest in the cell. Where hops were searched, it then settled, step by step, into any lower minimum that it reaches with its electrons kept, either over less than 0.2 eV or, if that minimum is no hop away, by a way no higher than its lowest hop. Values are for the settled form unless they say otherwise. At charge 0 only forms with both H on metals were searched, and others may lie lower. At +2, which was searched less widely, the pair is H₂, or one H on metal with a hydroxyl near it. A hop moves an O or H by over 1.5 Å to another site, or changes what an H is bonded to. It keeps any trapped electrons at every minimum and saddle on its way, and in r²SCAN has a barrier back of at least 0.15 eV. Its barrier is r²SCAN's highest saddle over the start, with no zero-point energy or correction for images. Where it has several, those within 0.1 eV of that one were tested too, and some lower ones, as where its prefactor is large. Its rate adds the waiting time over any of them that lengthens the wait by a quarter or more in some method. An untested one may still be the slowest. A rate is along that one way, and counts no time in any minimum but the start. A hop's end may fall further. A single hop may be undone, so these aren't the activation energies of diffusion. Climbing-image nudged elastic bands (NEBs) ran towards the likeliest neighbouring minima. A saddle was sought at each hump, and any that converged was relaxed down both sides, until saddles, or NEBs with no hump, joined the two ends, or a few rounds had run. The lowest hops found are given, with each sort of end in turn. Rates are from harmonic transition-state theory with quantum modes and no thermal expansion, times Skodje and Truhlar's tunnelling factor for a parabolic barrier. A prefactor is one saddle's rate divided by exp(−barrier/kT), so it includes the zero-point energy, which the barrier leaves out. Every method's rate has r²SCAN's prefactor, in which any other mode within 15 cm⁻¹ of zero counts as 15. The modes are the whole cell's, at the lower cutoff. Structures and charges are r²SCAN's. In, Ga and Zn count as bonded to O within 2.65, 2.35 and 2.5 Å, and to H within 2.45, 2.2 and 2.25. A bond to O is broken or made if it passes that by 0.15 Å on both sides. Coordinates are in Å from the O, the vacant site, the H or the middle of two H.", "film's_making": "The film is modelled by 8 cubic, periodic and stoichiometric cells of 174 atoms, with no surface and no hydrogen of their own. A learned potential cooled each from a melt, at 10 K/ps from 1,900 to 700 K, at no pressure. r²SCAN relaxed the cells to zero pressure, though a cube keeps a shear stress of about 1 GPa, and aged them: it put a vacancy (neutral, and +2) or a proton at each O, or a hydride beside each metal atom, relaxed, undid that and relaxed again, and kept any form that was over 0.04 eV lower with no O–O or metal–metal bond. A wider search can still find lower ones. A sputtered or ALD film isn't made so, and its structure may differ.", "known_errors": "At 34 sites r²SCAN's search was repeated with twice the effort and another seed. Of their 50 lowest barriers, 37 stayed within 0.05 eV. The rest moved by a median of 24%, and three several-fold, mostly as the defect began in another form. At the full cutoff and with opposite finite differences, 12 hops' r²SCAN prefactors moved by 0.08 of a decade (root mean square; 20%), but the harmonic approximation itself wasn't tested. Converged again in cells eight times as large, in r²SCAN at the lower cutoff, 61 barriers moved by 0.10 eV (root mean square; 12% of their mean), and most where the defect rearranges the film widely. Nine more had saddles whose filled level lay over r²SCAN's conduction edge or within 0.3 eV of it, and at least four of those ionised. Even with their electrons kept at the defect, the nine fell by 25% on average (17% in HSE06 at those structures), and two by over 75%. At the same structures, 31 r²SCAN barriers differed in VASP by 0.05 eV (root mean square; 6%). Against the RPA at the same structures, 36 barriers of defects with H were on average 12% lower in r²SCAN, and 7 to 8% in HSE06 and DD-PBE0, while HISS's scattered by 12%. For 24 of bare vacancies, the root mean square difference was 5% in HSE06 and DD-PBE0, 10% in r²SCAN and 14% in HISS.", "lab_check": "We found no measured barrier or rate that is known to be this defect's, so these values are unchecked. Models of films' anneals and transistors' drift that were built on like calculations have missed their tests against measurements.", "cell": {"atoms": "Ga60 Zn12 O102", "side_Å": 12.8, "film's_density_g/cm³": 5.2}, "site": "cell 8, site 132 (Ga3), an O that was chosen at random, apart from its cell's others", "charges": [{"charge": "0", "start": {"vacant_O_site_in_the_perfect_film": {"its_metals_(and_how_many_O_each_has)": "Ga at 1.84 Å (4 O), Ga at 1.92 Å (5 O), Ga at 1.96 Å (5 O)", "Bader_charge_e": -1.34, "electron's_potential_energy_over_the_mean_at_O_eV": 0.04}, "hydrogen_is": "two H on metals", "hydrogen": [{"nearest_O_Å": 2.657, "its_metals": "Ga at 1.62 Å (3 O), Ga at 2.13 Å (4 O)", "other_H_Å": 2.681, "Bader_charge_e": -0.49}, {"nearest_O_Å": 2.437, "its_metals": "Ga at 1.69 Å (4 O), Zn at 1.74 Å (4 O)", "other_H_Å": 2.681, "Bader_charge_e": -0.45}]}, "search": "31 relaxations at neighbouring places, 16 NEBs and 22 saddles", "hops": [{"hop": "H moves among the metals", "saddles_on_the_way": 1, "H_moves_Å": [0.58, 2.68], "film's_change": {"furthest_move": "O by 1.39 Å", "move_over_0.5_Å": "2 O", "bonds_broken": "1 Zn–O"}, "saddle": {"its_unstable_mode_moves_most": "H", "hydrogen": [{"nearest_O_Å": 2.321, "its_metals": "Ga at 1.55 Å (3 O), Ga at 2.18 Å (4 O)", "other_H_Å": 4.323, "Bader_charge_e": -0.43}, {"nearest_O_Å": 2.289, "its_metals": "Zn at 1.63 Å (4 O), Ga at 1.83 Å (4 O)", "other_H_Å": 4.323, "Bader_charge_e": -0.44}], "atoms_within_3.5_Å_of_the_moving_H_xyz": "H 0.00 0.00 0.00; Zn -0.90 0.71 1.16; Ga -1.09 -0.56 -1.37; O 0.58 -1.37 -1.74; O -2.32 -0.18 -0.09; O 1.56 1.42 -1.06; O 0.43 2.04 1.79; Ga 1.41 0.21 -2.44; O -0.82 -0.71 2.76; O -0.62 0.51 -2.89; Ga 1.30 -2.75 -0.86; Zn -0.72 -2.52 2.01; O 0.27 -3.31 0.54; O -1.02 3.24 -0.34; Zn 0.44 3.02 -1.70", "imaginary_wavenumber_cm⁻¹": 96}, "end": {"hydrogen_is": "two H on metals", "hydrogen": [{"nearest_O_Å": 2.334, "its_metals": "Ga at 1.57 Å (3 O), Ga at 2.16 Å (4 O)", "other_H_Å": 4.555, "Bader_charge_e": -0.45}, {"nearest_O_Å": 2.401, "its_metals": "Zn at 1.70 Å (4 O), Zn at 1.75 Å (4 O)", "other_H_Å": 4.555, "Bader_charge_e": -0.45}]}, "end_over_the_start_eV": {"r²SCAN": 0.69, "HSE06": 0.63, "DD-PBE0": 0.6, "HISS": 0.57, "HSE06, relaxed": 0.63}, "barrier_eV": {"r²SCAN": 1.02, "HSE06": 0.97, "DD-PBE0": 0.95, "HISS": 0.92, "HSE06, relaxed": 0.97}, "barrier's_range_across_methods": {"eV": 0.1, "percent_of_their_mean": 11}, "zero-point_change_eV": 0.03, "rates": {"100 °C": {"prefactor_THz": 1.4, "log10_of_the_rate_per_second": {"r²SCAN": -1.6, "HSE06": -0.9, "DD-PBE0": -0.7, "HISS": -0.3, "HSE06, relaxed": -1.0}, "range_in_decades": 1.4, "H's_rate_over_D's": 0.9}, "250 °C": {"prefactor_THz": 1.9, "log10_of_the_rate_per_second": {"r²SCAN": 2.4, "HSE06": 2.9, "DD-PBE0": 3.1, "HISS": 3.4, "HSE06, relaxed": 2.9}, "range_in_decades": 1.0, "H's_rate_over_D's": 1.0}, "400 °C": {"prefactor_THz": 2.2, "log10_of_the_rate_per_second": {"r²SCAN": 4.7, "HSE06": 5.1, "DD-PBE0": 5.2, "HISS": 5.5, "HSE06, relaxed": 5.1}, "range_in_decades": 0.8, "H's_rate_over_D's": 1.0}}}, {"hop": "from two H on metals to one H on metal and a hydroxyl", "saddles_on_the_way": 1, "H_moves_Å": [0.35, 2.71], "film's_change": {"furthest_move": "Zn by 0.73 Å", "move_over_0.5_Å": "1 Zn and 2 O", "bonds_broken": "2 Zn–O", "bonds_made": "2 Zn–O"}, "saddle": {"its_unstable_mode_moves_most": "H", "hydrogen": [{"nearest_O_Å": 2.574, "its_metals": "Ga at 1.62 Å (3 O), Ga at 1.92 Å (4 O)", "other_H_Å": 2.443, "Bader_charge_e": -0.49}, {"nearest_O_Å": 1.303, "next_O_Å": 2.56, "between_those_O_Å": 3.23, "nearest_O's_metals": "Ga at 1.83 Å (3 O), Ga at 1.83 Å (4 O)", "its_metals": "Ga at 1.78 Å (4 O)", "other_H_Å": 2.443, "Bader_charge_e": 0.14}], "atoms_within_3.5_Å_of_the_moving_H_xyz": "H 0.00 0.00 0.00; O -0.86 0.81 -0.54; Ga 0.89 -1.54 0.00; Ga -2.25 -0.34 -0.85; H -1.79 -1.66 -0.03; Ga -0.46 2.39 0.30; O 1.68 -0.74 -1.80; O 1.24 2.29 1.01; Zn 1.15 -0.57 2.50; O 0.30 -2.33 1.73; Zn 2.62 1.84 -0.35; O 0.21 -2.93 -1.34; Ga -1.58 -2.39 1.73; O -0.52 0.02 3.41; O -1.60 2.52 1.75; O 1.65 2.32 -1.98", "imaginary_wavenumber_cm⁻¹": 1117}, "end": {"hydrogen_is": "one H on metal and a hydroxyl", "hydrogen": [{"nearest_O_Å": 2.596, "its_metals": "Ga at 1.58 Å (3 O), Ga at 2.02 Å (4 O)", "other_H_Å": 3.087, "Bader_charge_e": -0.47}, {"nearest_O_Å": 0.974, "next_O_Å": 2.32, "between_those_O_Å": 3.14, "nearest_O's_metals": "Ga at 1.90 Å (4 O), Ga at 1.90 Å (3 O)", "other_H_Å": 3.087, "Bader_charge_e": 0.63}], "trapped_electrons": {"of_the_highest_filled_level": "Ga with 4 O has 23% (and gains 0.72 e), Zn with 3 O has 22% (and gains 0.45 e)", "closest_of_those_metals": "Ga–Zn at 2.40 Å, against 3.16 in the perfect film"}}, "end_over_the_start_eV": {"r²SCAN": 0.57, "HSE06": 0.58, "DD-PBE0": 0.67, "HISS": 0.8, "HSE06, relaxed": 0.58}, "barrier_eV": {"r²SCAN": 1.26, "HSE06": 1.3, "DD-PBE0": 1.38, "HISS": 1.5, "HSE06, relaxed": 1.3}, "barrier's_range_across_methods": {"eV": 0.23, "percent_of_their_mean": 17}, "zero-point_change_eV": -0.08, "rates": {"100 °C": {"prefactor_THz": 730.0, "log10_of_the_rate_per_second": {"r²SCAN": -2.2, "HSE06": -2.7, "DD-PBE0": -3.8, "HISS": -5.4, "HSE06, relaxed": -2.7}, "range_in_decades": 3.2, "H's_rate_over_D's": 2.9}, "250 °C": {"prefactor_THz": 300.0, "log10_of_the_rate_per_second": {"r²SCAN": 2.3, "HSE06": 1.9, "DD-PBE0": 1.2, "HISS": 0.0, "HSE06, relaxed": 1.9}, "range_in_decades": 2.3, "H's_rate_over_D's": 2.0}, "400 °C": {"prefactor_THz": 210.0, "log10_of_the_rate_per_second": {"r²SCAN": 4.9, "HSE06": 4.6, "DD-PBE0": 4.0, "HISS": 3.1, "HSE06, relaxed": 4.6}, "range_in_decades": 1.8, "H's_rate_over_D's": 1.7}}}, {"hop": "from two H on metals to H₂", "saddles_on_the_way": 1, "H_moves_Å": [2.08, 0.67], "film's_change": {"furthest_move": "Ga by 0.50 Å"}, "saddle": {"its_unstable_mode_moves_most": "H", "hydrogen": [{"nearest_O_Å": 2.435, "its_metals": "Ga at 1.90 Å (3 O), Ga at 2.05 Å (4 O)", "other_H_Å": 1.014, "Bader_charge_e": -0.11}, {"nearest_O_Å": 2.358, "its_metals": "Ga at 1.81 Å (4 O)", "other_H_Å": 1.014, "Bader_charge_e": -0.32}], "atoms_within_3.5_Å_of_the_moving_H_xyz": "H 0.00 0.00 0.00; H 0.95 0.31 0.20; Ga -1.58 0.25 -1.02; Ga 1.55 -1.31 -0.34; Ga -0.98 -1.68 1.37; O 0.99 -1.71 1.42; O -0.96 2.00 -1.19; O 2.17 -0.28 -1.85; Ga 0.09 2.91 -0.01; Zn 1.81 -0.07 2.35; O 0.81 -2.49 -1.65; O 0.08 0.53 3.11; O 1.78 2.67 0.72; O -3.38 0.36 -0.47; O -1.94 -0.21 -2.83; O -2.74 -1.18 1.82", "imaginary_wavenumber_cm⁻¹": 866}, "end": {"hydrogen_is": "H₂", "hydrogen": [{"nearest_O_Å": 2.345, "other_H_Å": 0.751, "Bader_charge_e": -0.03}, {"nearest_O_Å": 2.067, "other_H_Å": 0.751, "Bader_charge_e": -0.01}], "trapped_electrons": {"of_the_highest_filled_level": "Ga with 3 O has 22% (and gains 0.70 e), Ga with 4 O has 18% (and gains 0.56 e)", "closest_of_those_metals": "Ga–Ga at 2.75 Å, against 3.42 in the perfect film"}}, "end_over_the_start_eV": {"r²SCAN": 0.96, "HSE06": 0.95, "DD-PBE0": 1.01, "HISS": 1.1, "HSE06, relaxed": 0.95}, "barrier_eV": {"r²SCAN": 1.71, "HSE06": 1.76, "DD-PBE0": 1.85, "HISS": 1.98, "HSE06, relaxed": 1.77}, "barrier's_range_across_methods": {"eV": 0.27, "percent_of_their_mean": 15}, "zero-point_change_eV": -0.07, "rates": {"100 °C": {"prefactor_THz": 92.0, "log10_of_the_rate_per_second": {"r²SCAN": -9.1, "HSE06": -9.9, "DD-PBE0": -11.0, "HISS": -12.8, "HSE06, relaxed": -9.9}, "range_in_decades": 3.7, "H's_rate_over_D's": 2.4}, "250 °C": {"prefactor_THz": 48.0, "log10_of_the_rate_per_second": {"r²SCAN": -2.8, "HSE06": -3.3, "DD-PBE0": -4.1, "HISS": -5.4, "HSE06, relaxed": -3.3}, "range_in_decades": 2.6, "H's_rate_over_D's": 1.9}, "400 °C": {"prefactor_THz": 36.0, "log10_of_the_rate_per_second": {"r²SCAN": 0.7, "HSE06": 0.3, "DD-PBE0": -0.3, "HISS": -1.3, "HSE06, relaxed": 0.3}, "range_in_decades": 2.0, "H's_rate_over_D's": 1.6}}}]}], "note_on_the_runs": "A run of rough relaxations has up to four, with the time of all and the steps of the longest.", "run_times": ["rough r²SCAN relaxations of a search, in our DFT code, 8 runs (175 atoms): 565 to 2,210 s each on 4 vCPUs (AMD EPYC, Intel Xeon).", "rough r²SCAN bands, with their saddles and descents, in our DFT code, 13 runs (175 atoms): 586 to 8,276 s each on 4 vCPUs (AMD EPYC, Intel Xeon).", "rough r²SCAN bands, with their saddles and descents, in our DFT code, 3 runs (175 atoms): 433 to 2,472 s each on 8 vCPUs (AMD EPYC, Intel Xeon).", "r²SCAN saddle search and single point, in our DFT code, 3 runs (175 atoms): 340 to 532 s each on 8 vCPUs (AMD EPYC 9755).", "single points in HSE06, DD-PBE0, HISS, with the search for lower states, in our DFT code, 3 runs (175 atoms): 1,005 to 1,863 s each on 16 vCPUs (AMD EPYC 9755, Intel Xeon 6975P-C).", "HSE06 saddle search and single point, in our DFT code (175 atoms): 1,873 s on 16 vCPUs (Intel Xeon Platinum 8488C).", "r²SCAN relaxation and single point, in our DFT code, 3 runs (175 atoms): 247 to 425 s each on 8 vCPUs (AMD EPYC 9755).", "HSE06 relaxation and single point, in our DFT code, 2 runs (175 atoms): 654 to 1,052 s each on 16 vCPUs (AMD EPYC 9755, Intel Xeon 6975P-C).", "the whole cell's rough r²SCAN force constants, by finite differences, in our DFT code, 4 runs (175 atoms): 4,362 to 8,086 s each on 16 vCPUs (AMD EPYC, AMD EPYC 9755).", "single points in HSE06, DD-PBE0, HISS, with the search for lower states, in our DFT code, 3 runs (175 atoms): 37 to 40 s each on one H100.", "HSE06 saddle search and single point, in our DFT code, 2 runs (175 atoms): 25 s each on one H100.", "HSE06 relaxation and single point, in our DFT code (175 atoms): 23 s on one H100."]}